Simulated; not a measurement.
{"material": "P4₂/mnm TiO₂(110) on F-43m BP(110)", "family": "junctions of semiconductors and insulators", "design": {"substrate": "BP", "film": "TiO2", "fit": 1}, "method": "One abrupt interface between two stoichiometric slabs in vacuum, at 0 K, with the film strained to the substrate. Indices are on the axes of each space group's standard setting. Each crystal was relaxed beforehand in r²SCAN+rVV10 in VASP. The learned potential PET-MAD ranked its faces and endings, and with D3 chose the arrangement, and but for magnetic metals and some other magnets set the film's thinning and inner displacements and each slab's far face, which DFT holds as they are. r²SCAN+rVV10 in our DFT code (PAW, 480 eV, dipole correction) relaxed up to 6 Å on each side of the interface, and the same atoms of each slab alone, for up to three pairs of endings. The values are those of the pair with the highest work of separation less the cost of its two cuts, which is the potential's less what the bare slabs gain in DFT. Band edges are those of the unstrained bulk crystals in HSE06, plus any spin–orbit shift from r²SCAN in VASP, lined up by the atoms' potentials in each slab's middle, and followed to the interface along any field there.", "check_against_measurements": {"summary": "The valence offsets were compared with published measurements on 103 pairs, whatever face was measured, and the conduction offsets on 40, many of them derived from measured gaps. They were 0.91 and 0.93 eV off (root mean square). Half of the valence offsets were within 0.38 eV, but 19 missed by over 1 eV, and the worst by 3.9 eV. Sorted afterwards, those with a face that is said to be made neutral by a partly filled plane, or with a warning of a field, did no better than predicting no change, and those with a gap of over 6 eV were about 1.2 eV off. The work and the dipole are unchecked. About a fifth of the library was added after this comparison: most of its magnets, ordered alloys and semimetals, every crystal of over 24 atoms, and those with Pr, Nd or a noble gas.", "properties": {"valence offset": {"bar": "missed, with a mean error in a change of 0.92 eV, against a bar of 0.35 and 1.76 for predicting no change", "least_change_taken_as_resolved": "0.95 eV"}, "conduction offset": {"bar": "missed, with a mean error in a change of 0.70 eV, against a bar of 0.35 and 1.42 for predicting no change", "least_change_taken_as_resolved": "0.95 eV"}}}, "known_limit": "Our DFT code often warns that a k-mesh, which is shifted off Γ, lacks the crystal's symmetry. For 107 bulk crystals with that warning, the HSE06 gaps were within 0.1 eV of VASP's. Its effect on the slabs is untested.", "warnings": ["Nothing tests how far the two crystals would react in time, or whether this interface could be grown. Other faces, endings or oxygen contents can give very different values."], "caution": "Some of these results are doubtful; see the notes after them.", "substrate": {"formula": "BP", "space_group": "F-43m", "lattice_lengths_A": [4.527, 4.527, 4.527], "face": "(110)", "cells_in_the_ending": 1, "outer_planes_before_relaxing": "BP, BP at 1.6 Å", "on_the_relaxed_bare_face": "each element's outermost atom lies at a depth of 0.0 Å for P and 0.5 Å for B", "hse06_gap_eV": 1.95, "r2scan_rvv10_gap_without_spin_orbit_coupling_eV": 1.38, "spin_orbit_coupling_included": false, "bare_ionisation_energy_eV": 6.09, "bare_electron_affinity_eV": 4.14}, "film": {"formula": "TiO2", "space_group": "P4_2/mnm", "lattice_lengths_A": [4.587, 4.587, 2.957], "face": "(110)", "cells_in_the_ending": 1, "outer_planes_before_relaxing": "O, Ti₂O₂ at 1.3 Å, O at 2.5 Å", "on_the_relaxed_bare_face": "each element's outermost atom lies at a depth of 0.0 Å for O and 1.0 Å for Ti", "note": "The lattice lengths are the unstrained crystal's, and the bare levels the strained film's.", "hse06_gap_eV": 3.37, "r2scan_rvv10_gap_without_spin_orbit_coupling_eV": 2.21, "spin_orbit_coupling_included": false, "bare_ionisation_energy_eV": 8.04, "bare_electron_affinity_eV": 4.67}, "fit": "3 cells of TiO₂(110) on 4 of BP(110), with [1-10] along [1-10], in 58.0 Å² and 220 atoms; the film is strained by +2.1% and −1.3% in the plane and −0.5% along its normal", "values": {"valence_offset_eV": -1.93, "conduction_offset_eV": -0.51, "work_of_separation_J_per_m2": 0.79, "shortest_distance_across_A": 1.46, "interface_dipole_eV": 0.03, "alignment": "staggered (type II), with the lower conduction edge in TiO₂ and the higher valence edge in BP"}, "standard_errors": {"valence_offset_eV": 0.05, "conduction_offset_eV": 0.05, "interface_dipole_eV": 0.05}, "definitions": {"valence_offset_eV": "The film's valence edge less the substrate's.", "conduction_offset_eV": "The film's conduction edge less the substrate's.", "work_of_separation_J_per_m2": "The energy to part the interface into two relaxed slabs, with the film still strained.", "shortest_distance_across_A": "The shortest distance between an atom of the substrate and one of the film.", "interface_dipole_eV": "How far joining raises the film's levels against the substrate's, from where a common vacuum level puts them.", "standard_errors": "Rough allowances for tied endings, a field in a slab, charge in r²SCAN's bands or a semimetal's gap on the k-mesh. They aren't statistical, and leave out the method's own error."}, "search": ["the learned potential PET-MAD, with D3's dispersion, relaxed 32 placings, and has a work of separation of 1.15 J/m² for this one", "BP ends, before relaxing and in one cell of its face, in BP, BP at 1.6 Å", "TiO₂ ends, before relaxing and in one cell of its face, in O, Ti₂O₂ at 1.3 Å, O at 2.5 Å"], "other_endings": [], "bonding": "shortest distance across 1.46 Å (O–B, the film's atom first); contacts within 1.17 times their covalent radii and 0.7 Å of both atoms' shortest: O–B 3.5 per nm² at 1.46 Å, O–P 1.7 per nm² at 1.59 Å, Ti–P 3.5 per nm² at 2.69–2.77 Å", "structure": {"cell_A": [[6.402, 0.0, 0.0], [0.0, 9.054, 0.0], [0.0, 0.0, 56.0]], "symbols": "B P B P B P B P B P B P B P B P B P B P B P B P B P B P B P B P B P B P B P B P B P B P B P B P B P B P B P B P B P B P B P B P B P B P B P B P B P B P B P B P B P B P B P B P B P B P B P B P B P B P B P B P B P B P B P B P O Ti Ti O O O O Ti Ti O O O O Ti Ti O O O O Ti Ti O O O O Ti Ti O O O O Ti Ti O O O O Ti Ti O O O O Ti Ti O O O O Ti Ti O O O O Ti Ti O O O O Ti Ti O O O O Ti Ti O O O O Ti Ti O O O O Ti Ti O O O O Ti Ti O O O O Ti Ti O O O O Ti Ti O O O O Ti Ti O O O", "substrate_atoms": 112, "positions_from_the_learned_potential_A": [[1.6, 2.03, 7.95], [0.0, 1.09, 7.48], [0.0, 0.0, 9.2], [1.6, 3.43, 9.22], [1.6, 2.26, 10.83], [0.0, 1.13, 10.82], [0.0, 0.0, 12.42], [1.6, 3.4, 12.42], [1.6, 2.26, 14.02], [0.0, 1.13, 14.02], [0.0, 0.0, 15.62], [1.6, 3.4, 15.62], [1.6, 2.26, 17.22], [0.0, 1.13, 17.22], [0.0, 0.0, 18.82], [1.6, 3.4, 18.82], [1.6, 2.26, 20.43], [0.0, 1.13, 20.43], [0.0, 0.0, 22.03], [1.6, 3.4, 22.03], [1.61, 2.26, 23.63], [6.4, 1.14, 23.62], [0.0, 0.03, 25.22], [1.61, 3.38, 25.24], [1.62, 2.31, 26.9], [0.01, 1.2, 26.86], [0.03, 8.8, 28.06], [1.62, 3.47, 28.59], [1.6, 6.56, 7.95], [0.0, 5.61, 7.48], [0.0, 4.53, 9.2], [1.6, 7.95, 9.22], [1.6, 6.79, 10.83], [0.0, 5.66, 10.82], [0.0, 4.53, 12.42], [1.6, 7.92, 12.42], [1.6, 6.79, 14.02], [0.0, 5.66, 14.02], [0.0, 4.53, 15.62], [1.6, 7.92, 15.62], [1.6, 6.79, 17.22], [0.0, 5.66, 17.22], [0.0, 4.53, 18.82], [1.6, 7.92, 18.82], [1.6, 6.79, 20.43], [0.0, 5.66, 20.43], [0.0, 4.53, 22.03], [1.6, 7.92, 22.03], [1.6, 6.8, 23.62], [0.0, 5.66, 23.61], [0.01, 4.49, 25.19], [1.59, 7.94, 25.21], [1.58, 6.79, 26.77], [0.0, 5.65, 26.77], [0.03, 4.34, 28.14], [1.59, 7.86, 28.42], [4.8, 2.03, 7.95], [3.2, 1.09, 7.48], [3.2, 0.0, 9.2], [4.8, 3.43, 9.22], [4.8, 2.26, 10.83], [3.2, 1.13, 10.82], [3.2, 0.0, 12.42], [4.8, 3.4, 12.42], [4.8, 2.26, 14.02], [3.2, 1.13, 14.02], [3.2, 0.0, 15.62], [4.8, 3.4, 15.62], [4.8, 2.26, 17.22], [3.2, 1.13, 17.22], [3.2, 0.0, 18.82], [4.8, 3.4, 18.82], [4.8, 2.26, 20.43], [3.2, 1.13, 20.43], [3.2, 0.0, 22.03], [4.8, 3.4, 22.03], [4.79, 2.26, 23.63], [3.2, 1.13, 23.64], [3.19, 0.01, 25.26], [4.79, 3.39, 25.23], [4.77, 2.26, 26.84], [3.19, 1.14, 26.91], [3.29, 8.91, 28.42], [4.73, 3.47, 28.37], [4.8, 6.56, 7.95], [3.2, 5.61, 7.48], [3.2, 4.53, 9.2], [4.8, 7.95, 9.22], [4.8, 6.79, 10.83], [3.2, 5.66, 10.82], [3.2, 4.53, 12.42], [4.8, 7.92, 12.42], [4.8, 6.79, 14.02], [3.2, 5.66, 14.02], [3.2, 4.53, 15.62], [4.8, 7.92, 15.62], [4.8, 6.79, 17.22], [3.2, 5.66, 17.22], [3.2, 4.53, 18.82], [4.8, 7.92, 18.82], [4.8, 6.79, 20.43], [3.2, 5.66, 20.43], [3.2, 4.53, 22.03], [4.8, 7.92, 22.03], [4.8, 6.8, 23.62], [3.2, 5.66, 23.63], [3.19, 4.52, 25.23], [4.81, 7.94, 25.2], [4.81, 6.73, 26.72], [3.18, 5.7, 26.78], [3.26, 4.75, 28.46], [4.85, 7.78, 28.3], [0.83, 5.89, 48.52], [4.04, 5.89, 47.07], [0.84, 7.41, 47.49], [2.83, 7.4, 47.39], [5.24, 7.4, 47.39], [0.83, 5.88, 45.99], [4.03, 5.89, 45.28], [0.86, 5.88, 44.16], [4.06, 7.4, 43.92], [5.95, 7.39, 44.05], [2.12, 7.39, 44.05], [4.04, 5.89, 42.77], [0.83, 5.89, 42.07], [4.03, 5.89, 40.8], [0.83, 7.4, 40.8], [2.78, 7.39, 40.8], [5.28, 7.4, 40.8], [0.83, 5.89, 39.54], [4.03, 5.89, 38.84], [0.83, 5.89, 37.57], [4.03, 7.4, 37.57], [5.99, 7.39, 37.57], [2.08, 7.4, 37.57], [4.04, 5.89, 36.31], [0.83, 5.89, 35.61], [4.05, 5.9, 34.38], [0.85, 7.4, 34.51], [2.78, 7.39, 34.3], [5.29, 7.39, 34.36], [0.8, 5.9, 33.13], [4.14, 5.94, 32.27], [0.92, 5.89, 31.36], [4.1, 7.37, 30.79], [6.06, 7.38, 31.02], [2.17, 7.38, 31.19], [3.66, 5.49, 29.69], [0.83, 8.91, 48.52], [4.04, 8.91, 47.07], [0.84, 1.37, 47.49], [2.83, 1.36, 47.39], [5.24, 1.36, 47.39], [0.83, 8.9, 45.99], [4.03, 8.9, 45.28], [0.86, 8.9, 44.16], [4.06, 1.36, 43.92], [5.95, 1.36, 44.05], [2.12, 1.36, 44.05], [4.04, 8.9, 42.77], [0.83, 8.9, 42.07], [4.03, 8.9, 40.8], [0.83, 1.36, 40.8], [2.78, 1.35, 40.8], [5.28, 1.36, 40.8], [0.83, 8.9, 39.54], [4.03, 8.9, 38.84], [0.83, 8.9, 37.57], [4.03, 1.36, 37.57], [5.99, 1.35, 37.57], [2.08, 1.36, 37.57], [4.04, 8.9, 36.31], [0.83, 8.9, 35.61], [4.05, 8.89, 34.36], [0.8, 1.4, 34.39], [2.77, 1.35, 34.29], [5.28, 1.34, 34.35], [0.8, 8.89, 33.11], [4.16, 8.85, 32.28], [0.9, 8.87, 31.33], [4.15, 1.29, 31.22], [6.1, 1.27, 30.94], [2.11, 1.41, 31.24], [3.67, 0.16, 29.81], [0.83, 2.87, 48.52], [4.04, 2.87, 47.07], [0.84, 4.39, 47.49], [2.83, 4.38, 47.39], [5.24, 4.38, 47.39], [0.83, 2.86, 45.99], [4.03, 2.87, 45.28], [0.86, 2.87, 44.16], [4.06, 4.38, 43.92], [5.95, 4.37, 44.05], [2.12, 4.37, 44.05], [4.04, 2.87, 42.77], [0.83, 2.87, 42.07], [4.03, 2.87, 40.8], [0.83, 4.38, 40.8], [2.78, 4.37, 40.8], [5.28, 4.38, 40.8], [0.83, 2.87, 39.54], [4.03, 2.87, 38.84], [0.83, 2.87, 37.57], [4.03, 4.38, 37.57], [5.99, 4.37, 37.57], [2.08, 4.38, 37.57], [4.04, 2.87, 36.31], [0.83, 2.87, 35.61], [3.99, 2.87, 34.39], [0.81, 4.35, 34.41], [2.77, 4.38, 34.29], [5.28, 4.39, 34.34], [0.75, 2.86, 33.11], [4.14, 2.85, 32.36], [0.94, 2.84, 31.2], [4.13, 4.42, 31.27], [6.07, 4.47, 30.99], [2.11, 4.33, 31.3], [4.4, 2.84, 29.8]], "relaxed_positions_A": [[1.6, 2.03, 7.95], [0.0, 1.09, 7.48], [0.0, 0.0, 9.2], [1.6, 3.43, 9.22], [1.6, 2.26, 10.83], [0.0, 1.13, 10.82], [0.0, 0.0, 12.42], [1.6, 3.4, 12.42], [1.6, 2.26, 14.02], [0.0, 1.13, 14.02], [0.0, 0.0, 15.62], [1.6, 3.4, 15.62], [1.6, 2.26, 17.22], [0.0, 1.13, 17.22], [0.0, 0.0, 18.82], [1.6, 3.4, 18.82], [1.6, 2.26, 20.43], [0.0, 1.13, 20.43], [0.0, 0.0, 22.03], [1.6, 3.4, 22.03], [1.6, 2.26, 23.63], [6.4, 1.14, 23.63], [-0.0, 0.01, 25.23], [1.61, 3.37, 25.24], [1.61, 2.3, 26.91], [0.0, 1.19, 26.87], [0.02, 8.79, 28.06], [1.62, 3.45, 28.61], [1.6, 6.56, 7.95], [0.0, 5.61, 7.48], [0.0, 4.53, 9.2], [1.6, 7.95, 9.22], [1.6, 6.79, 10.83], [0.0, 5.66, 10.82], [0.0, 4.53, 12.42], [1.6, 7.92, 12.42], [1.6, 6.79, 14.02], [0.0, 5.66, 14.02], [0.0, 4.53, 15.62], [1.6, 7.92, 15.62], [1.6, 6.79, 17.22], [0.0, 5.66, 17.22], [0.0, 4.53, 18.82], [1.6, 7.92, 18.82], [1.6, 6.79, 20.43], [0.0, 5.66, 20.43], [0.0, 4.53, 22.03], [1.6, 7.92, 22.03], [1.6, 6.79, 23.62], [-0.0, 5.66, 23.62], [0.0, 4.48, 25.18], [1.59, 7.93, 25.22], [1.58, 6.77, 26.78], [-0.0, 5.63, 26.76], [0.01, 4.31, 28.14], [1.59, 7.84, 28.45], [4.8, 2.03, 7.95], [3.2, 1.09, 7.48], [3.2, 0.0, 9.2], [4.8, 3.43, 9.22], [4.8, 2.26, 10.83], [3.2, 1.13, 10.82], [3.2, 0.0, 12.42], [4.8, 3.4, 12.42], [4.8, 2.26, 14.02], [3.2, 1.13, 14.02], [3.2, 0.0, 15.62], [4.8, 3.4, 15.62], [4.8, 2.26, 17.22], [3.2, 1.13, 17.22], [3.2, 0.0, 18.82], [4.8, 3.4, 18.82], [4.8, 2.26, 20.43], [3.2, 1.13, 20.43], [3.2, 0.0, 22.03], [4.8, 3.4, 22.03], [4.79, 2.26, 23.63], [3.2, 1.12, 23.64], [3.19, 0.0, 25.27], [4.79, 3.39, 25.23], [4.77, 2.25, 26.85], [3.18, 1.12, 26.92], [3.28, 8.91, 28.44], [4.72, 3.45, 28.37], [4.8, 6.56, 7.95], [3.2, 5.61, 7.48], [3.2, 4.53, 9.2], [4.8, 7.95, 9.22], [4.8, 6.79, 10.83], [3.2, 5.66, 10.82], [3.2, 4.53, 12.42], [4.8, 7.92, 12.42], [4.8, 6.79, 14.02], [3.2, 5.66, 14.02], [3.2, 4.53, 15.62], [4.8, 7.92, 15.62], [4.8, 6.79, 17.22], [3.2, 5.66, 17.22], [3.2, 4.53, 18.82], [4.8, 7.92, 18.82], [4.8, 6.79, 20.43], [3.2, 5.66, 20.43], [3.2, 4.53, 22.03], [4.8, 7.92, 22.03], [4.8, 6.8, 23.62], [3.2, 5.66, 23.63], [3.19, 4.51, 25.23], [4.8, 7.93, 25.22], [4.81, 6.71, 26.73], [3.18, 5.68, 26.8], [3.26, 4.73, 28.49], [4.84, 7.77, 28.33], [0.85, 5.91, 48.57], [4.05, 5.9, 47.12], [0.85, 7.42, 47.54], [2.84, 7.41, 47.44], [5.25, 7.41, 47.44], [0.85, 5.89, 46.05], [4.05, 5.9, 45.34], [0.87, 5.9, 44.21], [4.08, 7.41, 43.97], [5.97, 7.41, 44.1], [2.13, 7.41, 44.1], [4.05, 5.9, 42.82], [0.85, 5.9, 42.12], [4.05, 5.9, 40.85], [0.85, 7.41, 40.85], [2.8, 7.4, 40.85], [5.3, 7.41, 40.85], [0.85, 5.9, 39.59], [4.05, 5.9, 38.89], [0.85, 5.9, 37.63], [4.05, 7.41, 37.63], [6.0, 7.4, 37.63], [2.1, 7.41, 37.62], [4.05, 5.9, 36.36], [0.85, 5.9, 35.66], [4.06, 5.91, 34.42], [0.85, 7.41, 34.53], [2.79, 7.41, 34.34], [5.3, 7.41, 34.41], [0.8, 5.91, 33.16], [4.18, 5.97, 32.3], [0.94, 5.91, 31.38], [4.14, 7.44, 30.9], [6.1, 7.41, 31.05], [2.21, 7.39, 31.23], [3.66, 5.45, 29.69], [0.85, 8.92, 48.57], [4.05, 8.92, 47.12], [0.85, 1.39, 47.54], [2.84, 1.37, 47.44], [5.25, 1.37, 47.44], [0.85, 8.91, 46.05], [4.05, 8.92, 45.34], [0.87, 8.92, 44.21], [4.08, 1.37, 43.97], [5.97, 1.37, 44.1], [2.13, 1.37, 44.1], [4.05, 8.92, 42.82], [0.85, 8.92, 42.12], [4.05, 8.92, 40.85], [0.85, 1.37, 40.85], [2.8, 1.37, 40.85], [5.3, 1.38, 40.85], [0.85, 8.92, 39.59], [4.05, 8.92, 38.89], [0.85, 8.92, 37.63], [4.05, 1.37, 37.63], [6.0, 1.37, 37.63], [2.1, 1.38, 37.62], [4.05, 8.92, 36.36], [0.85, 8.92, 35.66], [4.06, 8.91, 34.41], [0.84, 1.4, 34.44], [2.79, 1.37, 34.33], [5.29, 1.36, 34.4], [0.82, 8.91, 33.15], [4.2, 8.87, 32.3], [0.95, 8.9, 31.37], [4.16, 1.33, 31.22], [6.12, 1.27, 30.94], [2.14, 1.43, 31.28], [3.69, 0.21, 29.8], [0.85, 2.89, 48.57], [4.05, 2.88, 47.12], [0.85, 4.41, 47.54], [2.84, 4.39, 47.44], [5.25, 4.39, 47.44], [0.85, 2.88, 46.05], [4.05, 2.88, 45.34], [0.87, 2.88, 44.21], [4.08, 4.39, 43.97], [5.97, 4.39, 44.1], [2.13, 4.39, 44.1], [4.05, 2.88, 42.82], [0.85, 2.88, 42.12], [4.05, 2.88, 40.85], [0.85, 4.39, 40.85], [2.8, 4.39, 40.85], [5.3, 4.39, 40.85], [0.85, 2.88, 39.59], [4.05, 2.88, 38.89], [0.85, 2.88, 37.63], [4.05, 4.39, 37.63], [6.0, 4.39, 37.63], [2.1, 4.39, 37.62], [4.05, 2.88, 36.36], [0.85, 2.88, 35.66], [4.04, 2.88, 34.43], [0.84, 4.36, 34.44], [2.79, 4.4, 34.33], [5.29, 4.4, 34.39], [0.76, 2.88, 33.13], [4.17, 2.88, 32.37], [0.94, 2.86, 31.24], [4.13, 4.45, 31.28], [6.09, 4.5, 30.95], [2.13, 4.35, 31.34], [4.41, 2.83, 29.8]], "largest_force_eV_per_A": 0.034}, "notes_on_the_results": {"warnings": ["The slab of BP carries a field, by which its levels are put 0.12 eV lower at the interface than in its middle. The values are less sure for that.", "The slab of TiO₂ carries a field, by which its levels are put 0.34 eV lower at the interface than in its middle. The values are less sure for that.", "The joined cell has next to no gap in r²SCAN, so the offsets depend on how the states there are filled."]}, "run_times": ["structure search with the learned potential PET-MAD and D3 (220 atoms): 436 s on 16 vCPUs (Intel Xeon).", "r²SCAN+rVV10 potentials and edges of a bulk crystal in our DFT code, 2 runs (2 to 6 atoms): 4 to 6 s each on 16 vCPUs (AMD EPYC, Intel Xeon).", "HSE06 band edges of a bulk crystal in our DFT code, 2 runs (2 to 6 atoms): 6 to 7 s each on 16 vCPUs (AMD EPYC, Intel Xeon).", "r²SCAN+rVV10 relaxation of a slab in our DFT code, 3 runs (108 to 220 atoms): 104 to 1,336 s each on 16 vCPUs (AMD EPYC, Intel Xeon).", "r²SCAN+rVV10 single point of a slab in our DFT code, 3 runs (108 to 220 atoms): 53 to 213 s each on 16 vCPUs (AMD EPYC)."]}